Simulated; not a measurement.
{"property": "local vibrational modes of a defect", "host": "monoclinic HfO₂", "formula": "HfO2", "defect": "C on a site of O paired with N on a site of O", "symbol": "C_O–N_O", "charge": "+2", "space_group_of_the_host": "P2_1/c", "series": ["Local modes of C on a site of O paired with another defect, in monoclinic HfO₂", "Local modes of C_O–N_O in monoclinic HfO₂, by charge", "Local modes of C_O–N_O(+2) across hosts"], "method": "Every value is calculated by DFT, and not measured, in the plane-wave PAW program VASP 6.6.1, and is in the meta-GGA r²SCAN unless it's under another method's name. The cell has 96 sites, on the lattice of r²SCAN in our DFT code, with one mean-value k-point, a cutoff of 500 eV and the PAW files C_GW_new, Hf_sv_GW, N_GW_new and O_GW_new. Its charge has a uniform background, and its forces no correction for that. Each run began with a rough one in PBEsol, from neutral atoms, whose mismatch in charge can set off a BRMIX warning there. The form and spin that it starts from were the lowest at this charge in HSE06, in a search of many sites, shapes and spins in our DFT code, on an earlier build, in which this charge is stable for some Fermi levels. That leaves out states whose carrier spreads into the host's bands. Such a search misses a lower form in about 4% of cases. r²SCAN relaxed that start, and moved each light atom (N#2 and C#1) by ±0.02 Å along three axes. The other force constants began as the perfect supercell's in r²SCAN, with guessed springs for new bonds. Those that a local mode needs were then calculated, by further moves along it, until at least 95% of it lay along calculated moves. That analysis is by our own code. To compare methods, the screened hybrid HSE06 and the GGAs PBEsol and RPBE were each set to relax the defect in that cell, and to move it there along the highest of those modes, up to three (only the highest of a degenerate set), allowing for a small change in their shape. All keep that one lattice. Each method's own would change its values. There is no dispersion term, spin–orbit coupling, temperature or zero-point expansion of the lattice.", "lab_check": "For modes of heavier atoms, r²SCAN passed a check against 45 measured lines in semiconductors, with none in an oxide. It found no mode for one. Its harmonic values of the rest were 2.0% off on average and 9% at worst, and its changes between defects in one host were 8% off, with the right sign in 269 of the 270 that were over 3%. HSE06 was about 2% off, and PBEsol and RPBE 3 to 4% too low. Over both H and heavier atoms, 45 isotope shifts were 4.6% off. Most of the measured lines were read in abstracts, reviews and tables, and no mode in a gap of the host's bands was among them.", "known_error": "In 95 defects in oxides, nitrides and other crystals with wide gaps, a cell of about twice this size changed local modes by 0.5% on average and 2.6% at most, but for one that relaxed otherwise. A 2×2×2 k-mesh changed those of about 120 defects by 0.2% on average and 3% at most. Harder PAW files at 950 eV changed 115 defects' modes by 0.5% on average and 7% at most. Moving every atom changed three defects' by at most 0.2%. A mode near a band's edge can count as local in one cell and not in another, and one can be missed if it's weakly localised, above all in a gap, or if it lies mostly on a displaced neighbour. Under 1,000 cm⁻¹ HSE06's values, which come from its forces, are now and then rough. ", "definitions": "A local mode here lies outside the perfect crystal's phonon bands (over 1% above their top, or in a gap and 2.5% clear of them), and has at least 30% of its kinetic energy on the light atoms and their neighbours. The defect's other atoms may have modes of their own, which are given apart, and only where they were calculated and lie over 2% above the bands. The point group is that of the atoms within about 3 Å of the defect, to 0.05 Å. Modes that it makes degenerate are given as one, at their mean, since the cell's shape and its k-points can split them, and can lower the point group too. Wavenumbers are harmonic unless they're called anharmonic, and are for each element's commonest isotope. Whether a mode shows in infrared absorption or Raman scattering isn't calculated. A light atom's force constants and own wavenumbers are with every other atom held, along its three principal axes, and aren't lines of a spectrum. Its quartiles are those of the wavenumbers among which its kinetic energy along that axis is shared once all atoms move. Inside the host's bands these are rough, since they rest mostly on the perfect crystal's force constants, and are no sharp lines. A small v is a vacancy.", "structure_in_r²SCAN": {"shape": "One C lies between the sites, with 1 N at 1.24 Å, 3 Hf at 2.27 to 2.92 Å and 4 O at 2.54 to 2.69 Å. One N lies 0.81 Å from a 3-fold site of O, with 1 C at 1.24 Å, 3 Hf at 2.25 to 2.63 Å and 4 O at 2.62 to 2.78 Å. A 3-fold site of O is empty, 1.02 Å from the C and 2.19 Å from the N. Those two atoms are 1.24 Å apart.", "point_group": "C1", "atoms_Å": {"C#1": "0.000 0.000 0.000", "N#2": "0.130 -1.196 0.295", "Hf#3": "-2.043 -0.728 0.656", "Hf#4": "1.223 -3.276 0.077", "Hf#5": "1.310 1.975 0.174", "Hf#6": "0.751 -1.005 2.839"}, "largest_force_left_eV/Å": 0.008}, "electrons_in_r²SCAN": {"net_spin_μB": 1, "moments_in_the_atoms'_spheres_μB": {"C#1": 0.23, "N#2": 0.13, "Hf#3": 0.16, "Hf#5": 0.08}, "least_gap_within_one_spin_at_the_k_point_eV": 1.69, "energies_of_other_net_spins_above_it_unrelaxed_eV": {"3 μB": 4.04}}, "top_of_the_host's_phonon_bands_in_r²SCAN": "820 cm⁻¹, from the force constants of a perfect cell of 144 sites. Those lack the long-range field of the longest longitudinal optical waves, which may lie higher, or in a gap. Without that field a gap among the optical bands can also close, and a mode in it then isn't listed.", "local_modes": [{"r²SCAN_wavenumber_cm⁻¹": 1716, "degeneracy": 1, "lies": "109% above the host's phonon bands", "motion": "It mainly stretches N#2–C#1.", "shares_of_its_kinetic_energy": {"C#1": 0.55, "N#2": 0.46}, "moves_for_a_longest_of_1": {"C#1": "-0.08 0.97 -0.24", "N#2": "0.12 -0.82 0.18"}, "changes_of_bonds_with_those_moves": {"C#1–N#2": 1.84, "N#2–Hf#3": 0.26, "N#2–Hf#4": -0.76, "N#2–Hf#6": -0.15, "C#1–Hf#3": 0.31, "C#1–Hf#5": -0.75}, "isotopes_in_r²SCAN": [{"change": "¹⁵N in place of ¹⁴N at N#2", "wavenumber_cm⁻¹": 1690, "shift_cm⁻¹": -26.1}, {"change": "¹³C in place of ¹²C at C#1", "wavenumber_cm⁻¹": 1679, "shift_cm⁻¹": -36.4}], "by_method_cm⁻¹": {"r²SCAN": 1716, "HSE06": 1771, "PBEsol": 1685, "RPBE": 1680}, "methods'_range_as_%_of_their_mean": 5.3}], "light_atoms_in_r²SCAN": [{"atom": "N#2", "neighbours_Å": {"C#1": 1.239, "Hf#3": 2.252, "Hf#4": 2.359, "Hf#6": 2.626}, "principal_axes": [{"axis": "-0.16 0.97 -0.21", "force_constant_eV/Å²": 71.6, "own_wavenumber_cm⁻¹": 1179, "quartiles_cm⁻¹": [270, 430, 1720]}, {"axis": "0.99 0.17 0.03", "force_constant_eV/Å²": 9.06, "own_wavenumber_cm⁻¹": 420, "quartiles_cm⁻¹": [360, 410, 440]}, {"axis": "-0.07 0.20 0.98", "force_constant_eV/Å²": 7.25, "own_wavenumber_cm⁻¹": 375, "quartiles_cm⁻¹": [230, 390, 440]}]}, {"atom": "C#1", "neighbours_Å": {"N#2": 1.239, "Hf#3": 2.266, "Hf#5": 2.377}, "principal_axes": [{"axis": "0.06 -0.97 0.23", "force_constant_eV/Å²": 72.8, "own_wavenumber_cm⁻¹": 1284, "quartiles_cm⁻¹": [290, 1720, 1720]}, {"axis": "0.97 0.00 -0.23", "force_constant_eV/Å²": 12.2, "own_wavenumber_cm⁻¹": 526, "quartiles_cm⁻¹": [500, 530, 560]}, {"axis": "0.22 0.24 0.95", "force_constant_eV/Å²": 6.0, "own_wavenumber_cm⁻¹": 369, "quartiles_cm⁻¹": [290, 380, 430]}]}], "bonds_by_method_Å": {"C#1–N#2": {"r²SCAN": 1.239, "HSE06": 1.233, "PBEsol": 1.246, "RPBE": 1.249}}, "host_crystal": {"primitive_cell_Å": ["5.1136 0.0000 -0.0068", "0.0000 5.1816 0.0000", "-0.8647 0.0000 5.2237"], "supercell_matrices": {"96 sites": [[0, 0, -2], [2, 0, 1], [-1, -2, 0]]}}, "run_times": ["r²SCAN relaxation, force constants and local modes, in VASP, in the small cell (96 atoms): 2,601 s on 32 vCPUs (AMD EPYC).", "HSE06 relaxation and displacements, in VASP, in the small cell (96 atoms): 9,351 s on 32 vCPUs (AMD EPYC).", "PBEsol relaxation and displacements, in VASP, in the small cell (96 atoms): 1,067 s on 32 vCPUs (AMD EPYC).", "RPBE relaxation and displacements, in VASP, in the small cell (96 atoms): 1,599 s on 32 vCPUs (AMD EPYC).", "r²SCAN single point at another spin, in VASP, in the small cell (96 atoms): 268 s on 32 vCPUs (AMD EPYC)."]}